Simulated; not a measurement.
{"formula": "Y3SbO3", "space_group": "C2/m", "property": "Seebeck coefficient against doping and temperature", "of": {"carriers": "holes"}, "method": {"name": "Boltzmann equation at a constant relaxation time, on r²SCAN's bands with spin–orbit coupling", "program": "The DFT code and BoltzTraP2 26.3.1", "known_error": "In our tests on 18 doped crystals with gaps under 1 eV in r²SCAN, it missed 76 measured coefficients by 24 μV/K in the median, and nine in ten by under 100. Our checks add no k-points between the lines that a note describes, so a value can occasionally be off by several times what they show, above all where many bands cross near an edge, as in a supercell."}, "notes": ["Each mass is that of one parabolic band with as many holes and the same conductivity or Seebeck coefficient. Those are of the holes alone, and count the undoped crystal's own among them.", "While one sign of carrier conducts, the coefficient depends on how the relaxation time changes with energy, and not on its length. The second set of values has scattering in proportion to the density of states, which in doped crystals missed measurements by more, nearly always falling short, and sometimes had the wrong sign.", "The highest power factor is sought among the dopings of 10¹⁷ to 10²¹ per cm³ that give the coefficient the carriers' own sign, and leave the Fermi level within 0.5 eV of the gap.", "Doping only moves the Fermi level in the static crystal's bands, which is crude at 10²¹ per cm³. Phonon drag and polarons are left out, and whether the crystal can be so doped or so heated isn't calculated."], "caution": "Some of these results are doubtful; see the notes after them.", "values": {"net_doping_per_cm3": [1e+18, 1e+19, 1e+20, 1e+21], "seebeck_coefficient_microvolt_per_K": {"300 K": [532, 335, 151, 34], "600 K": [582, 415, 222, 60], "900 K": [405, 412, 262, 80]}, "seebeck_coefficient_with_scattering_by_density_of_states_microvolt_per_K": {"300 K": [493, 296, 122, 31], "600 K": [565, 383, 193, 67], "900 K": [444, 407, 242, 93]}, "seebeck_coefficient_by_axis_microvolt_per_K": {"best conducting": {"300 K": [534, 337, 153, 35], "600 K": [594, 417, 224, 62], "900 K": [446, 425, 264, 81]}, "second": {"300 K": [504, 307, 122, -2], "600 K": [361, 370, 177, 1], "900 K": [-126, 138, 202, 11]}, "third": {"300 K": [523, 324, 120, 14], "600 K": [384, 369, 174, 23], "900 K": [-85, 151, 206, 33]}}, "conductivity_over_relaxation_time_1e18_per_ohm_m_s": {"300 K": [0.083, 0.83, 8.1, 72], "600 K": [0.092, 0.79, 7.8, 71], "900 K": [0.55, 1.0, 7.6, 69]}, "conductivity_over_relaxation_time_by_axis_1e18_per_ohm_m_s": {"best conducting": {"300 K": [0.23, 2.3, 23, 210], "600 K": [0.26, 2.3, 22, 210], "900 K": [1.5, 2.9, 22, 200]}, "second": {"300 K": [0.011, 0.11, 0.96, 3.0], "600 K": [0.011, 0.081, 0.73, 2.8], "900 K": [0.089, 0.1, 0.58, 2.5]}, "third": {"300 K": [0.004, 0.04, 0.36, 1.4], "600 K": [0.004, 0.03, 0.27, 1.3], "900 K": [0.032, 0.039, 0.21, 1.1]}}, "undoped_seebeck_coefficient_microvolt_per_K": {"600 K": 549, "900 K": 398}, "undoped_seebeck_coefficient_with_scattering_by_density_of_states_microvolt_per_K": {"600 K": 628, "900 K": 446}, "undoped_seebeck_coefficient_by_axis_microvolt_per_K": {"best conducting": {"600 K": 621, "900 K": 445}, "second": {"600 K": -173, "900 K": -161}, "third": {"600 K": -69, "900 K": -119}}, "undoped_conductivity_over_relaxation_time_1e18_per_ohm_m_s": {"600 K": 0.036, "900 K": 0.52}, "undoped_conductivity_over_relaxation_time_by_axis_1e18_per_ohm_m_s": {"best conducting": {"600 K": 0.097, "900 K": 1.4}, "second": {"600 K": 0.0075, "900 K": 0.09}, "third": {"600 K": 0.0025, "900 K": 0.032}}, "undoped_carriers_of_each_sign_per_cm3": {"600 K": 4.1e+17, "900 K": 6.1e+18}, "fermi_level_below_the_valence_band_top_eV": {"300 K": [-0.1, -0.04, 0.04, 0.27], "600 K": [-0.24, -0.13, 0.01, 0.27], "900 K": [-0.27, -0.21, -0.04, 0.26]}, "conductivity_mass_in_electron_masses": {"300 K": [0.34, 0.34, 0.35, 0.39], "600 K": [0.36, 0.36, 0.36, 0.4], "900 K": [0.37, 0.37, 0.37, 0.41]}, "seebeck_mass_in_electron_masses": {"300 K": [1.4, 1.4, 1.3, 1.1], "600 K": [1.3, 1.3, 1.2, 1.0], "900 K": [1.2, 1.2, 1.2, 0.93]}, "highest_power_factor_over_relaxation_time_1e10_W_per_m_K2_s": {"300 K": 19, "600 K": 43, "900 K": 66}, "doping_at_that_power_factor_per_cm3": {"300 K": 1e+20, "600 K": 2e+20, "900 K": 3e+20}, "seebeck_coefficient_at_that_power_factor_microvolt_per_K": {"300 K": 146, "600 K": 155, "900 K": 162}, "gap_of_these_bands_eV": 0.7}, "structure": {"cell": {"a": 13.067, "b": 3.856, "c": 11.702, "beta": 118.43}, "sites": [["Y", "4i", 0.1204, 0, 0.4419], ["Y", "4i", 0.1285, 0, 0.9009], ["Y", "4i", 0.3431, 0, 0.793], ["Sb", "4i", 0.3813, 0, 0.3189], ["O", "4i", 0.0629, 0, 0.1924], ["O", "4i", 0.3108, 0, 0.5913], ["O", "4i", 0.3363, 0, 0.9851]], "relaxed_in": "r²SCAN", "starting_structure": "a guess, made by putting other elements into another crystal's structure, and relaxing or resizing it with learned potentials"}, "ground_state": {"method": "r²SCAN", "program": "dft", "energy_above_hull_meV_per_atom": 39, "magnetic_order": "none"}, "notes_on_the_results": {"notes": ["The undoped crystal's own electrons and holes change the coefficient by 10 μV/K or more up to 10¹⁸ per cm³ at 600 K and up to 10¹⁹ at 900 K, and the second set's often at heavier doping and lower temperature too. Those values hang on the gap, and on giving electrons and holes the same relaxation time. r²SCAN usually makes a gap too narrow. HSE06 gives these bands a gap of 0.95 eV.", "The bands have a gap of 0.70 eV, against a gap of 0.70 eV without spin–orbit coupling.", "Within 0.3 eV of their top, the valence bands have maxima at the zone-boundary point k = (0, 0, 0.5) (one valley) and at Γ (one valley, 0.15 eV lower). Here k is in the reciprocal axes of the conventional cell. Valleys with a barrier of under 15 meV between them count as one. Where two bands cross, the interpolation can make the crossing look like a valley.", "The sums count the calculated bands' states within 1.2 eV of the band edges, with BoltzTraP2's limit on the Fermi function's argument (fd._FD_XMAX) set to 60. For the second set, our script finds the mean squared velocity at each energy in bins of 0.005 meV, on up to eight randomly shifted k-meshes.", "BoltzTraP2 interpolated the bands from 1,750 k-points that symmetry leaves distinct, and misses further points near the edges by about 1 meV. The crystal's lattice planes lie up to 10.3 Å apart, so each k-point near a band edge was put on a line of 16 across the zone, at right angles to those planes. As a check, the sums were repeated with lines of half as many, and with a Fourier series that is smoother from one line to the next, each time with other random shifts. That changes the given tables of Seebeck coefficients and conductivities by 1% or less, with a coefficient's size taken as at least 86 μV/K and at most 500.", "The undoped values hang on the gap, and the coefficient above all on the assumption that electrons and holes have the same relaxation time. At 300 K so few carriers cross the gap that they aren't given.", "The values without an axis are for grains of all orientations side by side. In so low a symmetry the axes are the conductivity's principal ones, which are found anew at each doping and temperature. It can conduct under 5% as well along the second and along the third as it does at best, so the coefficient there is of little use, and a few carriers of the other sign can set it.", "The remaining notes are on the crystal's structure and ground state.", "At its size, the gap in r²SCAN is typically 20 to 40% too narrow, by our tests, and can be under half the real one."]}, "run_times": {"this_property": ["r²SCAN+SOC single point with band energies, 3 runs (14 atoms, 80 k-points): from 42 s (bands at 51 k-points) to 2.5 min (bands at 248 k-points) on 16 vCPUs (Intel Xeon), summing to 5.6 min.", "r²SCAN+SOC single point with band energies, 6 runs (14 atoms, 80 k-points, bands at 209 k-points): 73 s to 3.1 min each on 16 vCPUs (Intel Xeon), summing to 14 min.", "BoltzTraP2, band interpolation and Boltzmann transport, 3 runs (14 atoms, 8 bands): from 9 s (884 irreducible k-points) to 26 s (1,750 irreducible k-points) on 4 vCPUs (AMD EPYC), summing to 52 s.", "BoltzTraP2, band interpolation and search for valleys (14 atoms, 8 bands, 502 irreducible k-points): 4 s on 4 vCPUs (AMD EPYC).", "Together these used 5.4 vCPU-hours."]}}